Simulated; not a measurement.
{"material": "Pnma TiSi(001) on P4₂/m PdS(110)", "family": "metals on semiconductors and insulators", "design": {"substrate": "PdS", "film": "TiSi", "fit": 1}, "method": "One abrupt interface between two stoichiometric slabs in vacuum, at 0 K, with the film strained to the substrate. Indices are on the axes of each space group's standard setting. Each crystal was relaxed beforehand in r²SCAN+rVV10 in VASP. The learned potential PET-MAD ranked its faces and endings, and with D3 chose the arrangement, and but for magnetic metals and some other magnets set the film's thinning and inner displacements and each slab's far face, which DFT holds as they are. r²SCAN+rVV10 in our DFT code (PAW, 480 eV, dipole correction) relaxed up to 6 Å on each side of the interface, and the same atoms of each slab alone, for up to three pairs of endings. The values are those of the pair with the highest work of separation less the cost of its two cuts, which is the potential's less what the bare slabs gain in DFT. Band edges are those of the unstrained bulk crystals in HSE06, plus any spin–orbit shift from r²SCAN in VASP, lined up by the atoms' potentials in each slab's middle, and followed to the interface along any field there.", "check_against_measurements": {"summary": "The barriers were compared with published measurements on 249 pairs, whatever face was measured and with a pair's two barriers related by its measured gap, and were 0.45 eV off for electrons and 0.53 for holes (root mean square), with the largest misses on wide gaps. Their differences between two substrates under one metal beat predicting none, though for electrons only narrowly without the gaps of over 5 eV, but those between two metals on one substrate didn't: they were 0.44 eV off against 0.38, though 70% of those measured at 0.2 eV or more had the right sign. The works were compared with those of 62 pairs, mostly from liquid drops on ceramics or glass and then raised by 28% (the median by which the solid metals' calculated surface energies exceed their liquids' measured surface tensions), and were 0.76 J/m² too high on average, most of all on nitrides, SiC and diamond, and their differences were worse than predicting none (1.04 against 0.54 J/m²). The dipole is unchecked. Where two metals' barriers were calculated to differ by 0.65 eV or more, the measured difference was typically a third of that, so a ranking of metals is the calculation's, and may not hold in real contacts. The 25 electron barriers that were calculated at 0.6 eV or less, with 1.5 eV or more for holes, were 0.5 eV too low on average. About a fifth of the library was added after this comparison: most of its magnets, ordered alloys and semimetals, every crystal of over 24 atoms, and those with Pr, Nd or a noble gas. Eleven electron barriers with those metals, seven of them Cr's, were then 0.77 eV off, or 0.43 without Cr on BN, which was 2.2 eV too low. Three more were stopped unfinished.", "properties": {"electron barrier": {"bar": "missed, with an error in a change of substrate of 0.63 eV, against a bar of 0.40 and 1.31 for predicting no change", "least_change_taken_as_resolved": "0.65 eV"}, "hole barrier": {"bar": "missed, with an error in a change of substrate of 0.80 eV, against a bar of 0.40 and 1.71 for predicting no change", "least_change_taken_as_resolved": "0.8 eV"}}, "failed": {"a barrier's change between two metals on one substrate": "an error of 0.44 eV, against a bar of 0.40 and 0.38 for predicting no change", "work of separation": "an error in a change of 1.04 J/m², against a bar of 0.45 and 0.54 for predicting no change"}}, "known_limit": "Against measurements of liquid metals on crystals with a gap, this method's works of separation did worse than predicting no change. They are those of ideal, clean faces, and can be many times the measured ones, above all on diamond, SiC and nitrides.", "warnings": ["Nothing tests how far the two crystals would react in time, or whether this interface could be grown. Other faces, endings or oxygen contents can give very different values."], "caution": "Some of these results are doubtful; see the notes after them.", "substrate": {"formula": "PdS", "space_group": "P4_2/m", "lattice_lengths_A": [6.448, 6.448, 6.615], "face": "(110)", "cells_in_the_ending": 1, "outer_planes_before_relaxing": "PdS₂, Pd₂ at 1.2 Å, S₂ at 1.8 Å, Pd₂ at 2.3 Å (the cut goes through a plane of Pd₂S₄, and leaves it partly filled, with PdS₂)", "on_the_relaxed_bare_face": "each element's outermost atom lies at a depth of 0.0 Å for S and 0.4 Å for Pd", "hse06_gap_eV": 0.88, "r2scan_rvv10_gap_without_spin_orbit_coupling_eV": 0.17, "spin_orbit_coupling_included": true, "bare_ionisation_energy_eV": 6.83, "bare_electron_affinity_eV": 5.94}, "film": {"formula": "TiSi", "space_group": "Pnma", "lattice_lengths_A": [6.5, 3.627, 4.988], "face": "(001)", "cells_in_the_ending": 1, "outer_planes_before_relaxing": "TiSi, TiSi at 1.2 Å, TiSi at 2.5 Å", "on_the_relaxed_bare_face": "each element's outermost atom lies at a depth of 0.0 Å for Si and 0.1 Å for Ti", "note": "The lattice lengths are the unstrained crystal's, and the bare levels the strained film's.", "bare_work_function_eV": 4.0}, "fit": "5 cells of TiSi(001) on 2 of PdS(110), with [100] along [001], in 120.6 Å² and 260 atoms; the film is strained by +1.8% and +0.6% in the plane and −0.4% along its normal", "values": {"electron_barrier_eV": -0.1, "hole_barrier_eV": 0.98, "work_of_separation_J_per_m2": 1.98, "shortest_distance_across_A": 2.14, "interface_dipole_eV": -1.84}, "standard_errors": {"electron_barrier_eV": 0.2, "hole_barrier_eV": 0.2, "interface_dipole_eV": 0.2}, "definitions": {"electron_barrier_eV": "The substrate's conduction edge less the Fermi level.", "hole_barrier_eV": "The Fermi level less the substrate's valence edge.", "work_of_separation_J_per_m2": "The energy to part the interface into two relaxed slabs, with the film still strained.", "shortest_distance_across_A": "The shortest distance between an atom of the substrate and one of the film.", "interface_dipole_eV": "How far joining raises the film's levels against the substrate's, from where a common vacuum level puts them.", "standard_errors": "Rough allowances for tied endings, a field in a slab, charge in r²SCAN's bands or a semimetal's gap on the k-mesh. They aren't statistical, and leave out the method's own error."}, "search": ["the learned potential PET-MAD, with D3's dispersion, relaxed 32 placings, and has a work of separation of 2.13 J/m² for this one", "PdS ends, before relaxing and in one cell of its face, in PdS₂, Pd₂ at 1.2 Å, S₂ at 1.8 Å, Pd₂ at 2.3 Å (the cut goes through a plane of Pd₂S₄, and leaves it partly filled, with PdS₂)", "TiSi ends, before relaxing and in one cell of its face, in TiSi, TiSi at 1.2 Å, TiSi at 2.5 Å"], "other_endings": [], "bonding": "shortest distance across 2.14 Å (Si–S, the film's atom first); contacts within 1.17 times their covalent radii and 0.7 Å of both atoms' shortest: Si–S 1.7 per nm² at 2.14–2.18 Å, Ti–S 7.5 per nm² at 2.16–2.72 Å, Si–Pd 5.8 per nm² at 2.30–2.79 Å, Ti–Pd 5.0 per nm² at 2.66–2.96 Å", "structure": {"cell_A": [[6.615, 0.0, 0.0], [0.0, 18.237, 0.0], [0.0, 0.0, 48.0]], "symbols": "Pd S S Pd Pd S S Pd Pd S S Pd Pd S S Pd Pd S S Pd Pd S S Pd Pd S S Pd Pd S S Pd Pd S S Pd Pd S S Pd Pd S S Pd Pd S S Pd Pd S S Pd Pd S S Pd Pd S S Pd Pd S S Pd Pd S S Pd Pd S S Pd Pd S S Pd Pd S S Pd Pd S S Pd Pd S S Pd Pd S S Pd Pd S S Pd Pd S S Pd Pd S S Pd Pd S S Pd Pd S S Pd Pd S S Pd Pd S S Pd Pd S S Pd Pd S S Pd Pd S S Pd Pd S S Pd Pd S S Pd Pd S S Pd Pd S S Pd Pd S S Pd Pd S S Pd Pd S S Pd Ti Si Si Ti Ti Si Si Ti Ti Si Si Ti Ti Si Si Ti Ti Si Si Ti Ti Si Si Ti Ti Si Si Ti Ti Si Si Ti Ti Si Si Ti Ti Si Si Ti Ti Si Si Ti Ti Si Si Ti Ti Si Si Ti Ti Si Si Ti Ti Si Si Ti Ti Si Si Ti Ti Si Si Ti Ti Si Si Ti Ti Si Si Ti Ti Si Si Ti Ti Si Si Ti Ti Si Si Ti Ti Si Si Ti Ti Si Si Ti Ti Si Si Ti", "substrate_atoms": 160, "positions_from_the_learned_potential_A": [[6.62, 6.39, 7.73], [5.04, 5.09, 6.7], [1.57, 5.09, 6.7], [6.61, 3.59, 7.75], [3.31, 5.82, 8.08], [1.78, 2.26, 8.34], [4.83, 2.26, 8.34], [5.06, 0.11, 9.05], [1.55, 0.11, 9.05], [4.91, 6.94, 9.44], [1.7, 6.94, 9.44], [3.31, 3.32, 9.79], [6.61, 5.56, 10.32], [1.55, 4.03, 11.21], [5.07, 4.03, 11.21], [6.61, 2.31, 11.22], [3.31, 6.83, 11.21], [5.11, 0.57, 11.29], [1.5, 0.57, 11.29], [0.0, 8.16, 12.26], [3.31, 1.25, 12.54], [1.79, 6.84, 12.98], [4.82, 6.84, 12.98], [4.96, 4.56, 13.5], [1.65, 4.56, 13.5], [4.82, 2.27, 14.02], [1.79, 2.27, 14.02], [3.31, 7.87, 14.47], [0.0, 0.96, 14.75], [1.52, 8.6, 15.78], [5.1, 8.6, 15.78], [0.0, 6.84, 15.78], [3.31, 2.28, 15.78], [5.1, 5.08, 15.79], [1.52, 5.08, 15.79], [0.0, 3.6, 16.81], [3.31, 5.81, 17.1], [1.79, 2.28, 17.54], [4.82, 2.28, 17.54], [4.96, 0.0, 18.06], [1.65, 0.0, 18.06], [4.82, 6.83, 18.58], [1.79, 6.83, 18.58], [3.31, 3.31, 19.03], [0.0, 5.52, 19.31], [1.52, 4.04, 20.34], [5.1, 4.04, 20.34], [0.0, 2.28, 20.34], [3.31, 6.84, 20.34], [5.1, 0.52, 20.35], [1.52, 0.52, 20.35], [0.0, 8.16, 21.37], [3.31, 1.25, 21.66], [1.79, 6.84, 22.1], [4.82, 6.84, 22.1], [4.96, 4.56, 22.62], [1.65, 4.56, 22.62], [4.82, 2.27, 23.14], [1.79, 2.27, 23.14], [3.31, 7.87, 23.58], [0.01, 0.92, 23.83], [1.51, 8.59, 24.91], [5.1, 8.56, 24.95], [0.01, 6.82, 24.99], [3.35, 2.18, 24.87], [5.09, 5.09, 24.98], [1.6, 5.13, 24.95], [0.08, 3.58, 25.9], [3.35, 5.95, 26.4], [1.79, 2.19, 26.59], [5.04, 2.07, 26.52], [5.14, 18.09, 27.18], [1.54, 0.08, 27.43], [4.79, 6.97, 28.01], [1.85, 7.29, 28.03], [3.52, 3.24, 27.72], [0.11, 5.72, 28.09], [1.86, 4.32, 28.69], [5.08, 4.09, 29.22], [3.24, 9.83, 29.31], [6.62, 15.51, 7.73], [5.04, 14.21, 6.7], [1.57, 14.21, 6.7], [6.61, 12.71, 7.75], [3.31, 14.94, 8.08], [1.78, 11.38, 8.34], [4.83, 11.37, 8.34], [5.06, 9.23, 9.05], [1.55, 9.23, 9.05], [4.91, 16.06, 9.44], [1.7, 16.06, 9.44], [3.31, 12.43, 9.79], [6.61, 14.68, 10.32], [1.55, 13.15, 11.21], [5.07, 13.15, 11.21], [6.61, 11.43, 11.22], [3.31, 15.95, 11.21], [5.11, 9.69, 11.29], [1.5, 9.69, 11.29], [0.0, 17.27, 12.26], [3.31, 10.37, 12.54], [1.79, 15.96, 12.98], [4.82, 15.96, 12.98], [4.96, 13.68, 13.5], [1.65, 13.68, 13.5], [4.82, 11.39, 14.02], [1.79, 11.39, 14.02], [3.31, 16.99, 14.47], [0.0, 10.08, 14.75], [1.52, 17.72, 15.78], [5.1, 17.72, 15.78], [0.0, 15.96, 15.78], [3.31, 11.4, 15.78], [5.1, 14.2, 15.79], [1.52, 14.2, 15.79], [0.0, 12.72, 16.81], [3.31, 14.93, 17.1], [1.79, 11.4, 17.54], [4.82, 11.4, 17.54], [4.96, 9.12, 18.06], [1.65, 9.12, 18.06], [4.82, 15.95, 18.58], [1.79, 15.95, 18.58], [3.31, 12.43, 19.03], [0.0, 14.64, 19.31], [1.52, 13.16, 20.34], [5.1, 13.16, 20.34], [0.0, 11.4, 20.34], [3.31, 15.96, 20.34], [5.1, 9.64, 20.35], [1.52, 9.64, 20.35], [0.0, 17.27, 21.37], [3.31, 10.37, 21.66], [1.79, 15.96, 22.1], [4.82, 15.96, 22.1], [4.96, 13.68, 22.62], [1.65, 13.68, 22.62], [4.82, 11.39, 23.14], [1.79, 11.39, 23.14], [3.31, 16.99, 23.58], [6.61, 10.03, 23.86], [1.52, 17.7, 24.91], [5.1, 17.7, 24.87], [6.58, 15.97, 24.92], [3.3, 11.36, 24.83], [4.98, 14.26, 24.92], [1.48, 14.25, 24.89], [6.57, 12.76, 25.83], [3.17, 14.98, 26.31], [1.73, 11.48, 26.5], [4.93, 11.26, 26.47], [5.15, 9.15, 27.38], [1.51, 9.35, 27.22], [4.7, 15.92, 27.74], [1.65, 16.12, 27.95], [3.41, 12.3, 27.86], [6.38, 14.41, 28.09], [1.7, 13.32, 29.0], [5.18, 12.06, 29.34], [3.44, 17.09, 29.39], [4.05, 0.79, 41.19], [2.35, 2.61, 41.3], [5.74, 2.61, 40.37], [0.99, 0.79, 40.16], [3.33, 2.61, 38.87], [5.17, 0.79, 38.83], [1.84, 0.79, 37.77], [0.01, 2.61, 37.72], [4.26, 0.79, 36.43], [2.42, 2.61, 36.35], [5.73, 2.61, 35.31], [0.95, 0.78, 35.24], [3.32, 2.59, 33.96], [5.16, 0.79, 33.89], [1.81, 0.82, 32.82], [0.0, 2.65, 32.8], [4.27, 0.72, 31.54], [2.46, 2.6, 31.35], [5.72, 2.37, 30.41], [1.03, 0.73, 30.06], [4.05, 4.44, 41.19], [2.35, 6.26, 41.3], [5.74, 6.26, 40.37], [0.99, 4.44, 40.16], [3.33, 6.26, 38.87], [5.17, 4.44, 38.83], [1.84, 4.43, 37.77], [0.01, 6.26, 37.72], [4.26, 4.44, 36.43], [2.42, 6.26, 36.35], [5.73, 6.26, 35.31], [0.94, 4.43, 35.25], [3.3, 6.29, 33.95], [5.12, 4.44, 33.91], [1.87, 4.44, 32.88], [6.56, 6.23, 32.71], [4.3, 4.45, 31.53], [2.43, 6.24, 31.35], [5.55, 6.43, 30.23], [0.75, 4.38, 30.54], [4.05, 8.09, 41.19], [2.35, 9.91, 41.3], [5.74, 9.91, 40.37], [0.99, 8.08, 40.16], [3.33, 9.9, 38.87], [5.17, 8.08, 38.83], [1.84, 8.08, 37.77], [0.01, 9.91, 37.72], [4.26, 8.09, 36.43], [2.42, 9.9, 36.35], [5.73, 9.9, 35.31], [0.95, 8.08, 35.23], [3.3, 9.87, 33.93], [5.16, 8.08, 33.88], [1.78, 8.06, 32.8], [6.54, 9.92, 32.64], [4.22, 8.08, 31.54], [2.36, 9.9, 31.43], [5.6, 9.61, 29.96], [1.0, 8.02, 30.11], [4.05, 11.73, 41.19], [2.35, 13.56, 41.3], [5.74, 13.56, 40.37], [0.99, 11.73, 40.16], [3.33, 13.55, 38.87], [5.17, 11.73, 38.83], [1.84, 11.73, 37.77], [0.01, 13.55, 37.72], [4.26, 11.74, 36.43], [2.42, 13.55, 36.35], [5.73, 13.55, 35.31], [0.94, 11.73, 35.23], [3.33, 13.56, 33.98], [5.15, 11.72, 33.9], [1.85, 11.73, 32.85], [0.04, 13.52, 32.76], [4.31, 11.67, 31.53], [2.52, 13.55, 31.42], [5.65, 13.86, 30.46], [0.77, 11.67, 30.41], [4.05, 15.38, 41.19], [2.35, 17.2, 41.3], [5.74, 17.2, 40.37], [0.99, 15.38, 40.16], [3.33, 17.2, 38.87], [5.17, 15.38, 38.83], [1.84, 15.38, 37.77], [0.01, 17.2, 37.72], [4.26, 15.38, 36.43], [2.42, 17.2, 36.35], [5.73, 17.2, 35.31], [0.95, 15.38, 35.24], [3.31, 17.22, 33.95], [5.17, 15.37, 33.9], [1.85, 15.37, 32.86], [6.6, 17.2, 32.75], [4.27, 15.5, 31.58], [2.37, 17.24, 31.48], [5.75, 17.27, 30.25], [1.1, 15.41, 30.24]], "relaxed_positions_A": [[6.62, 6.39, 7.73], [5.04, 5.09, 6.7], [1.57, 5.09, 6.7], [6.61, 3.59, 7.75], [3.31, 5.82, 8.08], [1.78, 2.26, 8.34], [4.83, 2.26, 8.34], [5.06, 0.11, 9.05], [1.55, 0.11, 9.05], [4.91, 6.94, 9.44], [1.7, 6.94, 9.44], [3.31, 3.32, 9.79], [6.61, 5.56, 10.32], [1.55, 4.03, 11.21], [5.07, 4.03, 11.21], [6.61, 2.31, 11.22], [3.31, 6.83, 11.21], [5.11, 0.57, 11.29], [1.5, 0.57, 11.29], [0.0, 8.16, 12.26], [3.31, 1.25, 12.54], [1.79, 6.84, 12.98], [4.82, 6.84, 12.98], [4.96, 4.56, 13.5], [1.65, 4.56, 13.5], [4.82, 2.27, 14.02], [1.79, 2.27, 14.02], [3.31, 7.87, 14.47], [0.0, 0.96, 14.75], [1.52, 8.6, 15.78], [5.1, 8.6, 15.78], [0.0, 6.84, 15.78], [3.31, 2.28, 15.78], [5.1, 5.08, 15.79], [1.52, 5.08, 15.79], [0.0, 3.6, 16.81], [3.31, 5.81, 17.1], [1.79, 2.28, 17.54], [4.82, 2.28, 17.54], [4.96, 0.0, 18.06], [1.65, 0.0, 18.06], [4.82, 6.83, 18.58], [1.79, 6.83, 18.58], [3.31, 3.31, 19.03], [0.0, 5.52, 19.31], [1.52, 4.04, 20.34], [5.1, 4.04, 20.34], [0.0, 2.28, 20.34], [3.31, 6.84, 20.34], [5.1, 0.52, 20.35], [1.52, 0.52, 20.35], [0.0, 8.16, 21.37], [3.31, 1.25, 21.66], [1.79, 6.84, 22.1], [4.82, 6.84, 22.1], [4.96, 4.56, 22.62], [1.65, 4.56, 22.62], [4.82, 2.27, 23.14], [1.79, 2.27, 23.14], [3.31, 7.87, 23.58], [0.01, 0.92, 23.83], [1.52, 8.6, 24.94], [5.11, 8.56, 24.94], [0.02, 6.83, 25.0], [3.34, 2.16, 24.88], [5.07, 5.11, 24.98], [1.59, 5.12, 24.96], [0.06, 3.61, 25.92], [3.32, 5.97, 26.4], [1.76, 2.18, 26.6], [5.04, 2.09, 26.54], [5.14, 18.1, 27.15], [1.44, 0.12, 27.56], [4.71, 6.98, 27.99], [1.8, 7.25, 28.03], [3.48, 3.29, 27.68], [0.02, 5.69, 28.2], [1.81, 4.29, 28.71], [5.02, 4.08, 29.27], [3.31, 9.78, 29.35], [6.62, 15.51, 7.73], [5.04, 14.21, 6.7], [1.57, 14.21, 6.7], [6.61, 12.71, 7.75], [3.31, 14.94, 8.08], [1.78, 11.38, 8.34], [4.83, 11.37, 8.34], [5.06, 9.23, 9.05], [1.55, 9.23, 9.05], [4.91, 16.06, 9.44], [1.7, 16.06, 9.44], [3.31, 12.43, 9.79], [6.61, 14.68, 10.32], [1.55, 13.15, 11.21], [5.07, 13.15, 11.21], [6.61, 11.43, 11.22], [3.31, 15.95, 11.21], [5.11, 9.69, 11.29], [1.5, 9.69, 11.29], [0.0, 17.27, 12.26], [3.31, 10.37, 12.54], [1.79, 15.96, 12.98], [4.82, 15.96, 12.98], [4.96, 13.68, 13.5], [1.65, 13.68, 13.5], [4.82, 11.39, 14.02], [1.79, 11.39, 14.02], [3.31, 16.99, 14.47], [0.0, 10.08, 14.75], [1.52, 17.72, 15.78], [5.1, 17.72, 15.78], [0.0, 15.96, 15.78], [3.31, 11.4, 15.78], [5.1, 14.2, 15.79], [1.52, 14.2, 15.79], [0.0, 12.72, 16.81], [3.31, 14.93, 17.1], [1.79, 11.4, 17.54], [4.82, 11.4, 17.54], [4.96, 9.12, 18.06], [1.65, 9.12, 18.06], [4.82, 15.95, 18.58], [1.79, 15.95, 18.58], [3.31, 12.43, 19.03], [0.0, 14.64, 19.31], [1.52, 13.16, 20.34], [5.1, 13.16, 20.34], [0.0, 11.4, 20.34], [3.31, 15.96, 20.34], [5.1, 9.64, 20.35], [1.52, 9.64, 20.35], [0.0, 17.27, 21.37], [3.31, 10.37, 21.66], [1.79, 15.96, 22.1], [4.82, 15.96, 22.1], [4.96, 13.68, 22.62], [1.65, 13.68, 22.62], [4.82, 11.39, 23.14], [1.79, 11.39, 23.14], [3.31, 16.99, 23.58], [6.62, 10.04, 23.86], [1.53, 17.7, 24.91], [5.11, 17.7, 24.85], [6.59, 15.96, 24.93], [3.3, 11.34, 24.84], [4.99, 14.25, 24.92], [1.49, 14.23, 24.9], [6.57, 12.76, 25.84], [3.19, 14.99, 26.3], [1.72, 11.45, 26.53], [4.93, 11.26, 26.49], [5.15, 9.13, 27.36], [1.46, 9.33, 27.31], [4.71, 15.93, 27.72], [1.7, 16.15, 28.02], [3.41, 12.29, 27.86], [6.46, 14.48, 28.04], [1.69, 13.34, 28.98], [5.24, 12.11, 29.32], [3.53, 17.09, 29.44], [4.08, 0.77, 41.27], [2.38, 2.59, 41.38], [5.76, 2.59, 40.45], [1.01, 0.76, 40.24], [3.36, 2.59, 38.95], [5.19, 0.77, 38.91], [1.87, 0.76, 37.85], [0.04, 2.59, 37.8], [4.28, 0.77, 36.51], [2.45, 2.59, 36.43], [5.76, 2.59, 35.39], [0.98, 0.76, 35.31], [3.34, 2.57, 34.03], [5.19, 0.77, 33.95], [1.85, 0.8, 32.89], [0.03, 2.62, 32.86], [4.3, 0.72, 31.6], [2.47, 2.57, 31.4], [5.73, 2.38, 30.44], [1.0, 0.73, 30.11], [4.08, 4.41, 41.27], [2.38, 6.24, 41.38], [5.76, 6.24, 40.45], [1.01, 4.41, 40.24], [3.36, 6.23, 38.95], [5.19, 4.41, 38.91], [1.87, 4.41, 37.85], [0.04, 6.23, 37.8], [4.28, 4.42, 36.51], [2.45, 6.23, 36.43], [5.76, 6.23, 35.39], [0.97, 4.41, 35.32], [3.33, 6.26, 34.03], [5.17, 4.42, 33.97], [1.91, 4.4, 32.95], [6.64, 6.21, 32.83], [4.32, 4.42, 31.6], [2.45, 6.22, 31.42], [5.65, 6.35, 30.39], [0.77, 4.37, 30.6], [4.08, 8.06, 41.27], [2.38, 9.89, 41.38], [5.76, 9.89, 40.45], [1.01, 8.06, 40.24], [3.36, 9.88, 38.95], [5.19, 8.06, 38.91], [1.87, 8.06, 37.85], [0.04, 9.88, 37.8], [4.28, 8.06, 36.51], [2.45, 9.88, 36.43], [5.76, 9.88, 35.39], [0.98, 8.06, 35.3], [3.33, 9.86, 34.0], [5.19, 8.06, 33.93], [1.84, 8.04, 32.86], [6.56, 9.87, 32.69], [4.28, 8.06, 31.56], [2.39, 9.87, 31.46], [5.66, 9.67, 30.05], [1.0, 7.99, 30.17], [4.08, 11.71, 41.27], [2.38, 13.53, 41.38], [5.76, 13.53, 40.45], [1.01, 11.71, 40.24], [3.36, 13.53, 38.95], [5.19, 11.71, 38.91], [1.87, 11.71, 37.85], [0.04, 13.53, 37.8], [4.28, 11.71, 36.51], [2.45, 13.53, 36.43], [5.76, 13.53, 35.39], [0.98, 11.7, 35.3], [3.34, 13.53, 34.04], [5.18, 11.7, 33.94], [1.87, 11.7, 32.9], [0.07, 13.51, 32.82], [4.34, 11.67, 31.54], [2.53, 13.52, 31.46], [5.69, 13.85, 30.47], [0.84, 11.66, 30.41], [4.08, 15.36, 41.27], [2.38, 17.18, 41.38], [5.76, 17.18, 40.45], [1.01, 15.35, 40.24], [3.36, 17.18, 38.95], [5.19, 15.36, 38.91], [1.87, 15.35, 37.85], [0.04, 17.18, 37.8], [4.28, 15.36, 36.51], [2.45, 17.18, 36.43], [5.76, 17.18, 35.39], [0.98, 15.35, 35.31], [3.34, 17.18, 34.01], [5.2, 15.35, 33.96], [1.88, 15.34, 32.9], [6.63, 17.18, 32.83], [4.28, 15.47, 31.64], [2.38, 17.23, 31.5], [5.77, 17.24, 30.34], [1.12, 15.38, 30.26]], "largest_force_eV_per_A": 0.063}, "notes_on_the_results": {"warnings": ["PdS's bare levels, and so the dipole, are those of its partly filled plane, and may be far from a real surface's. So may the line-up, where the crystals hardly bond.", "The Fermi level has reached r²SCAN's own conduction band, whose carriers hold it back, so the barriers are less sure. The edges are read just behind the relaxed atoms.", "A negative barrier's size isn't reliable, since the edges were corrected after the charge had settled, and the k-mesh misses the band's extremum. It means that there is little or no barrier, and that the other is about the gap.", "The joined cell has rearranged, moving an atom of Pd in PdS by 2.9 Å, and another search could end elsewhere.", "The crystals have begun to react or mix, and the values include that. These atoms have lost at least half of their shortest bonds to their own crystal, and are bonded to the other: 1 Pd of PdS (from S to Si)."]}, "run_times": ["structure search with the learned potential PET-MAD and D3 (260 atoms): 926 s on 16 vCPUs (AMD EPYC).", "r²SCAN+rVV10 potentials and edges of a bulk crystal in our DFT code (16 atoms): 8 s on 16 vCPUs (Intel Xeon).", "HSE06 band edges of a bulk crystal in our DFT code (16 atoms): 10 s on 16 vCPUs (AMD EPYC).", "r²SCAN+rVV10 relaxation of a slab in our DFT code (260 atoms): 1,538 s on 60 vCPUs (Intel Xeon).", "r²SCAN+rVV10 single point of a slab in our DFT code (260 atoms): 416 s on 60 vCPUs (Intel Xeon).", "r²SCAN+rVV10 relaxation of a slab in our DFT code, 2 runs (100 to 160 atoms): 269 to 1,694 s each on 16 vCPUs (Intel Xeon).", "r²SCAN+rVV10 single point of a slab in our DFT code, 2 runs (100 to 160 atoms): 105 to 276 s each on 16 vCPUs (Intel Xeon)."]}